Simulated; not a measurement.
{"formula": "Mg5Ga5Sn", "space_group": "P-6m2", "property": "orbital make-up of the electronic states", "method": {"name": "r²SCAN, with Löwdin's projections of the states", "program": "our DFT code", "known_error": "In our tests on 61 crystals, our DFT code and VASP agreed within 0.05 eV on a centre and 1 point on a share nine times in ten, but another choice of orbitals often changes a share by 10 to 60% of itself, and typically moves a centre by 0.1 eV, or by 0.3 for an early metal's d and 0.7 for a metal's p."}, "notes": ["Our DFT code projects the states on free atoms' orbitals, made orthogonal by Löwdin's method, and our own script averages over energy, so counts and shares are approximate.", "A shell's centre is the mean energy of the middle 80% of its filled states, over all its element's atoms, and its marks are the means around their 10% and 90% points. Its count includes its share of the bonds, so a formally empty shell has one too.", "Energies are from the Fermi level, and states are counted down to −17 eV. A shell may have gaps between its marks, so its centre is a mean and needn't be a level. Weight in a distant band can pull a mark far out, and the centre too.", "Densities of states are of both spins, and are converged to about 5%, except beside narrow peaks and in dips. Those at the Fermi level are averaged over about 0.1 eV, so beside a steep edge they take in its tail.", "The rest of the states lies in shells that aren't named, such as most elements' outer s, or in no orbital, as between the atoms. Most metals' empty p shells aren't projected on, so their neighbours' counts and shares take in part of that weight.", "These states are calculated without spin–orbit coupling, which would split Sn 5p."], "structure": {"cell": {"a": 5.163, "c": 9.644}, "sites": [["Mg", "1a", 0, 0, 0], ["Mg", "2h", "1/3", "2/3", 0.3256], ["Mg", "2i", "2/3", "1/3", 0.1715], ["Ga", "2g", 0, 0, 0.2743], ["Ga", "3k", 0.829, 0.171, 0.5], ["Sn", "1c", "1/3", "2/3", 0]], "relaxed_in": "r²SCAN", "starting_structure": "a guess, made by putting other elements into another crystal's structure, and relaxing or resizing it with learned potentials"}, "values": {"filled_shells": {"Ga 4s": {"electrons_per_atom": 1.2, "centre_eV": -6.27, "lower_mark_eV": -10.8, "upper_mark_eV": -1.4}, "Ga 4p": {"electrons_per_atom": 2.6, "centre_eV": -3.84, "lower_mark_eV": -8.7, "upper_mark_eV": -0.8}, "Sn 5s": {"electrons_per_atom": 1.8, "centre_eV": -7.24, "lower_mark_eV": -8.8, "upper_mark_eV": -2.9}, "Sn 5p": {"electrons_per_atom": 3.8, "centre_eV": -2.49, "lower_mark_eV": -5.1, "upper_mark_eV": -0.5}}, "states_at_the_fermi_level_per_eV_per_atom": 0.29, "mean_states_per_eV_per_atom_in_ranges_from_the_fermi_level": {"−1.5 to 0 eV": 0.34, "−0.3 to 0 eV": 0.26, "0 to 0.3 eV": 0.28, "0 to 1.5 eV": 0.37}, "shares_at_the_fermi_level_percent": {"Ga 4p": 41, "Sn 5p": 18, "Ga 4s": 12, "Sn 5s": 1, "the rest": 29}, "states_at_the_fermi_level_per_eV_per_atom_of_its_element": {"Ga 4s": 0.08, "Ga 4p": 0.26, "Sn 5s": 0.019, "Sn 5p": 0.57}}, "ground_state": {"method": "r²SCAN", "program": "our DFT code", "energy_above_hull_meV_per_atom": 136, "magnetic_order": "none"}, "notes_on_the_results": {"notes": ["Within 1.5 eV of the Fermi level the density of states, per eV and atom and averaged over about 0.1 eV, is highest (0.48) at +1.20 eV. Within 1.5 eV of the Fermi level it is lowest (0.25) at −0.10 eV."]}, "run_times": {"this_property": ["Our DFT code, r²SCAN single point with density of states (11 atoms, 256 k-points, 1,575-point k-mesh for the density of states): 18 s on 16 vCPUs (AMD EPYC)."]}}